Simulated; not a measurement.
{"material": "Fddd Sc₂Te₃(001) on Ibam SiSe₂(010)", "family": "junctions of semiconductors and insulators", "design": {"substrate": "SiSe2", "film": "Sc2Te3", "fit": 1}, "method": "One abrupt interface between two stoichiometric slabs in vacuum, at 0 K, with the film strained to the substrate. Indices are on the axes of each space group's standard setting. Each crystal was relaxed beforehand in r²SCAN+rVV10 in VASP. The learned potential PET-MAD ranked its faces and endings, and with D3 chose the arrangement, and but for magnetic metals and some other magnets set the film's thinning and inner displacements and each slab's far face, which DFT holds as they are. r²SCAN+rVV10 in our DFT code (PAW, 480 eV, dipole correction) relaxed up to 6 Å on each side of the interface, and the same atoms of each slab alone, for up to three pairs of endings. The values are those of the pair with the highest work of separation less the cost of its two cuts, which is the potential's less what the bare slabs gain in DFT. Band edges are those of the unstrained bulk crystals in HSE06, plus any spin–orbit shift from r²SCAN in VASP, lined up by the atoms' potentials in each slab's middle, and followed to the interface along any field there.", "check_against_measurements": {"summary": "The valence offsets were compared with published measurements on 103 pairs, whatever face was measured, and the conduction offsets on 40, many of them derived from measured gaps. They were 0.91 and 0.93 eV off (root mean square). Half of the valence offsets were within 0.38 eV, but 19 missed by over 1 eV, and the worst by 3.9 eV. Sorted afterwards, those with a face that is said to be made neutral by a partly filled plane, or with a warning of a field, did no better than predicting no change, and those with a gap of over 6 eV were about 1.2 eV off. The work and the dipole are unchecked. About a fifth of the library was added after this comparison: most of its magnets, ordered alloys and semimetals, every crystal of over 24 atoms, and those with Pr, Nd or a noble gas.", "properties": {"valence offset": {"bar": "missed, with a mean error in a change of 0.92 eV, against a bar of 0.35 and 1.76 for predicting no change", "least_change_taken_as_resolved": "0.95 eV"}, "conduction offset": {"bar": "missed, with a mean error in a change of 0.70 eV, against a bar of 0.35 and 1.42 for predicting no change", "least_change_taken_as_resolved": "0.95 eV"}}}, "known_limit": "Our DFT code often warns that a k-mesh, which is shifted off Γ, lacks the crystal's symmetry. For 107 bulk crystals with that warning, the HSE06 gaps were within 0.1 eV of VASP's. Its effect on the slabs is untested.", "warnings": ["Nothing tests how far the two crystals would react in time, or whether this interface could be grown. Other faces, endings or oxygen contents can give very different values."], "caution": "Some of these results are doubtful; see the notes after them.", "substrate": {"formula": "SiSe2", "space_group": "Ibam", "lattice_lengths_A": [6.008, 9.642, 5.851], "face": "(010)", "cells_in_the_ending": 1, "outer_planes_before_relaxing": "Se₂, Si₂ at 1.2 Å, Se₂ at 2.4 Å", "on_the_relaxed_bare_face": "each element's outermost atom lies at a depth of 0.0 Å for Se and 1.2 Å for Si", "hse06_gap_eV": 2.66, "r2scan_rvv10_gap_without_spin_orbit_coupling_eV": 2.04, "spin_orbit_coupling_included": true, "bare_ionisation_energy_eV": 6.22, "bare_electron_affinity_eV": 3.56}, "film": {"formula": "Sc2Te3", "space_group": "Fddd", "lattice_lengths_A": [8.261, 11.688, 24.725], "face": "(001)", "cells_in_the_ending": 1, "outer_planes_before_relaxing": "ScTe₂, Sc₂Te₂ at 2.1 Å", "on_the_relaxed_bare_face": "each element's outermost atom lies at a depth of 0.0 Å for Te and 0.5 Å for Sc", "note": "The lattice lengths are the unstrained crystal's, and the bare levels the strained film's.", "hse06_gap_eV": 0.33, "r2scan_rvv10_gap_without_spin_orbit_coupling_eV": 0.25, "spin_orbit_coupling_included": true, "bare_ionisation_energy_eV": 4.67, "bare_electron_affinity_eV": 4.34}, "fit": "3 cells of Sc₂Te₃(001) on 4 of SiSe₂(010), with [010] along [001], in 140.6 Å² and 216 atoms; the film is strained by +0.1% and −3.0% in the plane and +1.1% along its normal", "values": {"valence_offset_eV": 2.11, "conduction_offset_eV": -0.22, "work_of_separation_J_per_m2": 0.21, "shortest_distance_across_A": 2.92, "interface_dipole_eV": 0.56, "alignment": "straddling (type I), with the lower conduction edge in Sc₂Te₃ and the higher valence edge in Sc₂Te₃"}, "standard_errors": {}, "definitions": {"valence_offset_eV": "The film's valence edge less the substrate's.", "conduction_offset_eV": "The film's conduction edge less the substrate's.", "work_of_separation_J_per_m2": "The energy to part the interface into two relaxed slabs, with the film still strained.", "shortest_distance_across_A": "The shortest distance between an atom of the substrate and one of the film.", "interface_dipole_eV": "How far joining raises the film's levels against the substrate's, from where a common vacuum level puts them."}, "search": ["the learned potential PET-MAD, with D3's dispersion, relaxed 32 placings, and has a work of separation of 0.23 J/m² for this one", "SiSe₂ ends, before relaxing and in one cell of its face, in Se₂, Si₂ at 1.2 Å, Se₂ at 2.4 Å", "Sc₂Te₃ ends, before relaxing and in one cell of its face, in ScTe₂, Sc₂Te₂ at 2.1 Å"], "other_endings": [], "bonding": "shortest distance across 2.92 Å (Sc–Se, the film's atom first); contacts within 1.17 times their covalent radii and 0.7 Å of both atoms' shortest: Sc–Se 1.4 per nm² at 2.92–3.14 Å", "structure": {"cell_A": [[-11.702, 0.0, 0.0], [-5.851, -12.015, 0.0], [0.0, 0.0, 56.0]], "symbols": "Se Se Si Si Se Se Se Se Si Si Se Se Se Se Si Si Se Se Se Se Si Si Se Se Se Se Si Si Se Se Se Se Si Si Se Se Se Se Si Si Se Se Se Se Si Si Se Se Se Se Si Si Se Se Se Se Si Si Se Se Se Se Si Si Se Se Se Se Si Si Se Se Se Se Si Si Se Se Se Se Si Si Se Se Se Se Si Si Se Se Se Se Si Si Se Se Te Te Sc Sc Te Te Sc Sc Te Te Te Te Sc Sc Te Te Sc Sc Te Te Te Te Sc Sc Te Te Sc Sc Te Te Te Te Sc Sc Te Te Sc Sc Te Te Te Te Sc Sc Te Te Sc Sc Te Te Te Te Sc Sc Te Te Sc Sc Te Te Te Te Sc Sc Te Te Sc Sc Te Te Te Te Sc Sc Te Te Sc Sc Te Te Te Te Sc Sc Te Te Sc Sc Te Te Te Te Sc Sc Te Te Sc Sc Te Te Te Te Sc Sc Te Te Sc Sc Te Te Te Te Sc Sc Te Te Sc Sc Te Te", "substrate_atoms": 96, "positions_from_the_learned_potential_A": [[-11.7, -1.74, 6.55], [-8.78, -4.24, 6.54], [-7.31, -2.99, 7.77], [-10.24, -2.99, 7.77], [-11.7, -4.27, 8.97], [-8.78, -1.73, 8.98], [-8.78, -4.73, 11.44], [-11.7, -1.28, 11.44], [-10.24, -6.01, 12.63], [-7.31, -6.01, 12.63], [-8.78, -1.28, 13.83], [-11.7, -4.73, 13.83], [-11.7, -1.72, 16.26], [-8.78, -4.29, 16.26], [-7.31, -3.0, 17.45], [-10.24, -3.0, 17.45], [-11.7, -4.29, 18.65], [-8.78, -1.72, 18.65], [-8.76, -4.77, 20.92], [-11.73, -1.24, 21.85], [-10.22, -6.04, 22.11], [-7.3, -6.04, 22.12], [-8.79, -0.29, 24.21], [-11.59, -4.71, 23.35], [-5.85, -1.74, 6.55], [-2.93, -4.24, 6.54], [-1.46, -2.99, 7.77], [-4.39, -2.99, 7.77], [-5.85, -4.27, 8.97], [-2.93, -1.73, 8.98], [-2.93, -4.73, 11.44], [-5.85, -1.28, 11.44], [-4.39, -6.01, 12.63], [-13.16, -6.01, 12.63], [-2.93, -1.28, 13.83], [-5.85, -4.73, 13.83], [-5.85, -1.72, 16.26], [-2.93, -4.29, 16.26], [-1.46, -3.0, 17.45], [-4.39, -3.0, 17.45], [-5.85, -4.29, 18.65], [-2.93, -1.72, 18.65], [-2.91, -4.63, 21.09], [-5.85, -1.24, 21.86], [-4.41, -5.91, 22.23], [-13.12, -5.91, 22.23], [-2.93, -0.3, 24.18], [-5.94, -4.71, 23.36], [-11.7, -7.75, 6.55], [-8.78, -10.24, 6.54], [-7.31, -9.0, 7.77], [-10.24, -9.0, 7.77], [-11.7, -10.28, 8.97], [-8.78, -7.74, 8.98], [-8.78, -10.73, 11.44], [-11.7, -7.29, 11.44], [-10.24, -12.02, 12.63], [-7.31, -12.02, 12.63], [-8.78, -7.29, 13.83], [-11.7, -10.73, 13.83], [-11.7, -7.73, 16.26], [-8.78, -10.29, 16.26], [-7.31, -9.01, 17.45], [-10.24, -9.01, 17.45], [-11.7, -10.29, 18.65], [-8.78, -7.73, 18.65], [-8.79, -10.89, 20.99], [-11.78, -7.2, 20.91], [-10.29, -11.61, 22.54], [-7.29, -11.61, 22.54], [-8.76, -7.32, 23.33], [-11.73, -9.99, 23.14], [-5.85, -7.75, 6.55], [-14.63, -10.24, 6.54], [-13.17, -9.0, 7.77], [-4.39, -9.0, 7.77], [-5.85, -10.28, 8.97], [-14.63, -7.74, 8.98], [-14.63, -10.73, 11.44], [-5.85, -7.29, 11.44], [-16.09, -12.02, 12.63], [-13.16, -12.02, 12.63], [-14.63, -7.29, 13.83], [-5.85, -10.73, 13.83], [-5.85, -7.73, 16.26], [-14.63, -10.29, 16.26], [-13.16, -9.01, 17.45], [-4.39, -9.01, 17.45], [-5.85, -10.29, 18.65], [-14.63, -7.73, 18.65], [-14.63, -10.91, 21.01], [-5.74, -7.2, 20.92], [-16.11, -11.66, 22.56], [-13.16, -11.66, 22.57], [-14.62, -7.11, 23.56], [-5.84, -9.99, 23.13], [-8.6, -4.99, 49.45], [-3.1, -4.99, 49.46], [-5.85, -4.99, 48.89], [-14.63, -6.99, 47.38], [-5.84, -7.14, 47.16], [-5.86, -2.83, 47.16], [-2.92, -2.98, 47.36], [-5.85, -4.99, 45.18], [-2.95, -5.0, 45.22], [-8.75, -4.98, 45.22], [-5.84, -2.97, 43.14], [-5.86, -7.01, 43.14], [-2.92, -2.99, 43.1], [-5.85, -4.99, 41.08], [-8.77, -4.92, 41.05], [-2.92, -5.05, 41.06], [-5.85, -0.99, 41.03], [-2.92, -2.99, 39.01], [-5.87, -6.97, 38.97], [-5.83, -3.01, 38.97], [-2.91, -5.01, 36.9], [-8.79, -4.97, 36.9], [-11.7, -4.99, 36.85], [-8.77, -6.99, 34.83], [-5.84, -3.05, 34.81], [-5.85, -6.93, 34.81], [-8.77, -2.99, 34.79], [-5.85, -0.98, 32.77], [-8.79, -5.01, 32.72], [-2.91, -4.97, 32.72], [-5.82, -6.96, 30.67], [-5.87, -3.04, 30.7], [-8.77, -2.99, 30.67], [-5.86, -8.98, 28.55], [-2.93, -4.88, 28.57], [-8.77, -5.08, 28.62], [-5.85, -5.0, 28.48], [-14.63, -6.98, 26.71], [-6.0, -2.93, 26.49], [-5.75, -7.02, 26.44], [-14.45, -9.0, 49.45], [-8.95, -9.0, 49.46], [-11.7, -8.99, 48.89], [-8.78, -11.0, 47.38], [-11.69, -11.15, 47.16], [-11.71, -6.84, 47.16], [-8.77, -6.99, 47.36], [-11.7, -8.99, 45.18], [-8.8, -9.01, 45.22], [-14.6, -8.99, 45.22], [-11.69, -6.97, 43.14], [-11.71, -11.02, 43.14], [-8.77, -6.99, 43.1], [-11.7, -8.99, 41.08], [-14.62, -8.93, 41.05], [-8.77, -9.06, 41.06], [-11.7, -4.99, 41.03], [-8.77, -6.99, 39.01], [-11.72, -10.98, 38.97], [-11.68, -7.01, 38.97], [-8.76, -9.02, 36.9], [-14.64, -8.97, 36.9], [-5.85, -8.99, 36.85], [-14.62, -11.0, 34.83], [-11.69, -7.05, 34.81], [-11.7, -10.93, 34.81], [-14.62, -6.99, 34.79], [-11.7, -4.99, 32.77], [-14.64, -9.02, 32.72], [-8.76, -8.98, 32.72], [-11.68, -10.96, 30.72], [-11.72, -6.99, 30.65], [-14.63, -6.99, 30.62], [-5.84, -0.99, 28.63], [-8.78, -8.89, 28.62], [-14.62, -9.08, 28.59], [-11.7, -8.99, 28.53], [-8.78, -11.06, 26.81], [-11.8, -7.03, 26.43], [-11.6, -11.04, 26.58], [-2.74, -0.99, 49.45], [-8.95, -0.98, 49.46], [-11.7, -0.98, 48.89], [-8.78, -2.99, 47.38], [-11.69, -3.14, 47.16], [-5.86, -10.84, 47.16], [-14.62, -11.0, 47.36], [-11.7, -0.98, 45.18], [-8.8, -1.0, 45.22], [-2.9, -0.98, 45.22], [-5.84, -10.98, 43.14], [-11.71, -3.01, 43.14], [-14.62, -11.0, 43.1], [-11.7, -0.98, 41.08], [-2.92, -0.92, 41.05], [-8.77, -1.05, 41.06], [-5.85, -9.0, 41.03], [-14.62, -11.0, 39.01], [-11.72, -2.97, 38.97], [-5.83, -11.02, 38.97], [-8.76, -1.01, 36.9], [-2.93, -0.96, 36.9], [-5.85, -0.98, 36.85], [-2.92, -2.99, 34.83], [-5.84, -11.06, 34.81], [-11.7, -2.92, 34.81], [-8.77, -11.0, 34.79], [-5.85, -8.99, 32.77], [-2.94, -1.0, 32.72], [-8.76, -0.97, 32.72], [-11.68, -3.0, 30.67], [-5.87, -11.01, 30.7], [-8.78, -10.99, 30.65], [-11.7, -5.0, 28.48], [-8.78, -0.81, 28.74], [-2.92, -1.13, 28.67], [-11.71, -0.98, 28.6], [-8.78, -2.87, 26.91], [-5.96, -11.03, 26.57], [-11.55, -2.93, 26.48]], "relaxed_positions_A": [[-11.7, -1.74, 6.55], [-8.78, -4.24, 6.54], [-7.31, -2.99, 7.77], [-10.24, -2.99, 7.77], [-11.7, -4.27, 8.97], [-8.78, -1.73, 8.98], [-8.78, -4.73, 11.44], [-11.7, -1.28, 11.44], [-10.24, -6.01, 12.63], [-7.31, -6.01, 12.63], [-8.78, -1.28, 13.83], [-11.7, -4.73, 13.83], [-11.7, -1.72, 16.26], [-8.78, -4.29, 16.26], [-7.31, -3.0, 17.45], [-10.24, -3.0, 17.45], [-11.7, -4.29, 18.65], [-8.78, -1.72, 18.65], [-8.77, -4.74, 20.93], [-11.72, -1.22, 21.85], [-10.23, -6.02, 22.12], [-7.3, -6.02, 22.13], [-8.79, -0.27, 24.21], [-11.6, -4.7, 23.36], [-5.85, -1.74, 6.55], [-2.93, -4.24, 6.54], [-1.46, -2.99, 7.77], [-4.39, -2.99, 7.77], [-5.85, -4.27, 8.97], [-2.93, -1.73, 8.98], [-2.93, -4.73, 11.44], [-5.85, -1.28, 11.44], [-4.39, -6.01, 12.63], [-13.16, -6.01, 12.63], [-2.93, -1.28, 13.83], [-5.85, -4.73, 13.83], [-5.85, -1.72, 16.26], [-2.93, -4.29, 16.26], [-1.46, -3.0, 17.45], [-4.39, -3.0, 17.45], [-5.85, -4.29, 18.65], [-2.93, -1.72, 18.65], [-2.92, -4.64, 21.09], [-5.85, -1.22, 21.86], [-4.41, -5.92, 22.24], [-13.12, -5.93, 22.24], [-2.93, -0.29, 24.17], [-5.93, -4.7, 23.36], [-11.7, -7.75, 6.55], [-8.78, -10.24, 6.54], [-7.31, -9.0, 7.77], [-10.24, -9.0, 7.77], [-11.7, -10.28, 8.97], [-8.78, -7.74, 8.98], [-8.78, -10.73, 11.44], [-11.7, -7.29, 11.44], [-10.24, -12.02, 12.63], [-7.31, -12.02, 12.63], [-8.78, -7.29, 13.83], [-11.7, -10.73, 13.83], [-11.7, -7.73, 16.26], [-8.78, -10.29, 16.26], [-7.31, -9.01, 17.45], [-10.24, -9.01, 17.45], [-11.7, -10.29, 18.65], [-8.78, -7.73, 18.65], [-8.79, -10.87, 21.0], [-11.77, -7.2, 20.91], [-10.29, -11.59, 22.55], [-7.29, -11.59, 22.55], [-8.77, -7.29, 23.35], [-11.73, -9.97, 23.14], [-5.85, -7.75, 6.55], [-14.63, -10.24, 6.54], [-13.17, -9.0, 7.77], [-4.39, -9.0, 7.77], [-5.85, -10.28, 8.97], [-14.63, -7.74, 8.98], [-14.63, -10.73, 11.44], [-5.85, -7.29, 11.44], [-16.09, -12.02, 12.63], [-13.16, -12.02, 12.63], [-14.63, -7.29, 13.83], [-5.85, -10.73, 13.83], [-5.85, -7.73, 16.26], [-14.63, -10.29, 16.26], [-13.16, -9.01, 17.45], [-4.39, -9.01, 17.45], [-5.85, -10.29, 18.65], [-14.63, -7.73, 18.65], [-14.64, -10.87, 21.01], [-5.76, -7.2, 20.91], [-16.1, -11.63, 22.57], [-13.17, -11.63, 22.57], [-14.62, -7.12, 23.56], [-5.84, -9.97, 23.13], [-8.6, -5.0, 49.47], [-3.11, -5.0, 49.48], [-5.85, -4.99, 48.91], [-14.63, -7.0, 47.4], [-5.85, -7.15, 47.18], [-5.86, -2.84, 47.18], [-2.93, -2.99, 47.38], [-5.85, -5.0, 45.2], [-2.95, -5.01, 45.24], [-8.75, -4.99, 45.24], [-5.84, -2.97, 43.16], [-5.86, -7.02, 43.16], [-2.93, -2.99, 43.12], [-5.85, -4.99, 41.1], [-8.78, -4.93, 41.07], [-2.92, -5.06, 41.08], [-5.85, -0.99, 41.05], [-2.93, -3.0, 39.03], [-5.87, -6.98, 38.99], [-5.83, -3.01, 38.99], [-2.91, -5.02, 36.92], [-8.79, -4.98, 36.92], [-11.7, -5.0, 36.87], [-8.77, -7.0, 34.85], [-5.85, -3.06, 34.83], [-5.85, -6.94, 34.83], [-8.78, -2.99, 34.81], [-5.85, -0.99, 32.79], [-8.79, -5.02, 32.74], [-2.91, -4.98, 32.74], [-5.82, -6.98, 30.65], [-5.87, -3.05, 30.69], [-8.77, -3.0, 30.7], [-5.86, -9.0, 28.55], [-2.93, -4.9, 28.56], [-8.77, -5.11, 28.63], [-5.85, -5.01, 28.47], [-14.63, -7.0, 26.7], [-6.01, -2.94, 26.47], [-5.74, -7.03, 26.41], [-14.45, -9.01, 49.47], [-8.96, -9.0, 49.48], [-11.71, -9.0, 48.91], [-8.78, -11.0, 47.4], [-11.7, -11.16, 47.18], [-11.71, -6.84, 47.18], [-8.78, -7.0, 47.38], [-11.7, -9.0, 45.2], [-8.8, -9.01, 45.24], [-14.6, -8.99, 45.24], [-11.69, -6.98, 43.16], [-11.71, -11.03, 43.16], [-8.78, -7.0, 43.12], [-11.7, -9.0, 41.1], [-14.63, -8.94, 41.07], [-8.77, -9.07, 41.08], [-11.7, -5.0, 41.05], [-8.78, -7.0, 39.03], [-11.72, -10.98, 38.99], [-11.68, -7.02, 38.99], [-8.76, -9.03, 36.92], [-14.64, -8.98, 36.92], [-5.85, -9.0, 36.87], [-14.63, -11.01, 34.85], [-11.7, -7.06, 34.83], [-11.71, -10.94, 34.83], [-14.63, -7.0, 34.81], [-11.7, -5.0, 32.79], [-14.64, -9.02, 32.74], [-8.76, -8.98, 32.74], [-11.68, -10.97, 30.7], [-11.73, -7.0, 30.64], [-14.63, -7.0, 30.65], [-5.84, -1.0, 28.65], [-8.78, -8.9, 28.61], [-14.62, -9.09, 28.58], [-11.7, -9.0, 28.52], [-8.78, -11.08, 26.83], [-11.82, -7.04, 26.41], [-11.59, -11.06, 26.56], [-2.75, -1.0, 49.47], [-8.96, -0.99, 49.48], [-11.71, -0.99, 48.91], [-8.78, -2.99, 47.4], [-11.7, -3.15, 47.18], [-5.86, -10.85, 47.18], [-14.63, -11.0, 47.38], [-11.7, -0.99, 45.2], [-8.8, -1.0, 45.24], [-2.9, -0.98, 45.24], [-5.84, -10.98, 43.16], [-11.71, -3.02, 43.16], [-14.63, -11.0, 43.12], [-11.7, -0.99, 41.1], [-2.93, -0.93, 41.07], [-8.77, -1.06, 41.08], [-5.85, -9.0, 41.05], [-14.63, -11.01, 39.03], [-11.72, -2.97, 38.99], [-5.83, -11.02, 38.99], [-8.76, -1.02, 36.92], [-2.94, -0.97, 36.92], [-5.85, -0.99, 36.87], [-2.92, -3.0, 34.85], [-5.85, -11.07, 34.83], [-11.71, -2.93, 34.83], [-8.78, -11.0, 34.81], [-5.85, -9.0, 32.79], [-2.94, -1.01, 32.74], [-8.76, -0.97, 32.74], [-11.69, -3.02, 30.66], [-5.87, -11.01, 30.69], [-8.78, -11.0, 30.68], [-11.7, -5.01, 28.49], [-8.78, -0.82, 28.74], [-2.92, -1.14, 28.68], [-11.71, -1.0, 28.6], [-8.77, -2.91, 26.92], [-5.97, -11.05, 26.55], [-11.53, -2.94, 26.46]], "largest_force_eV_per_A": 0.034}, "notes_on_the_results": {"warnings": ["r²SCAN all but closes Sc₂Te₃'s gap, so its edges are less sure.", "The joined cell has rearranged, moving an atom of Se in SiSe₂ by 1.2 Å, and another search could end elsewhere."]}, "run_times": ["structure search with the learned potential PET-MAD and D3 (216 atoms): 381 s on 16 vCPUs (AMD EPYC).", "r²SCAN+rVV10 potentials and edges of a bulk crystal in our DFT code, 2 runs (6 to 20 atoms): 6 to 26 s each on 16 vCPUs (AMD EPYC, Intel Xeon).", "HSE06 band edges of a bulk crystal in our DFT code (6 atoms): 11 s on 16 vCPUs (AMD EPYC).", "HSE06 band edges of a bulk crystal in our DFT code (20 atoms): 36 s on 60 vCPUs (AMD EPYC).", "r²SCAN+rVV10 relaxation of a slab in our DFT code, 3 runs (96 to 216 atoms): 59 to 753 s each on 16 vCPUs (Intel Xeon).", "r²SCAN+rVV10 single point of a slab in our DFT code, 3 runs (96 to 216 atoms): 69 to 340 s each on 16 vCPUs (Intel Xeon)."]}